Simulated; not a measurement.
{"formula": "Ba5Bi2O9(O2)", "space_group": "C2", "property": "orbital make-up of the electronic states", "method": {"name": "r²SCAN, with Löwdin's projections of the states", "program": "our DFT code", "known_error": "In our tests on 61 crystals, our DFT code and VASP agreed within 0.05 eV on a centre and 1 point on a share nine times in ten, but another choice of orbitals often changes a share by 10 to 60% of itself, and typically moves a centre by 0.1 eV, or by 0.3 for an early metal's d and 0.7 for a metal's p."}, "notes": ["Our DFT code projects the states on free atoms' orbitals, made orthogonal by Löwdin's method, and our own script averages over energy, so counts and shares are approximate.", "A shell's centre is the mean energy of the middle 80% of its filled states, over all its element's atoms, and its marks are the means around their 10% and 90% points. Its count includes its share of the bonds, so a formally empty shell has one too.", "What a shell has below the lowest energy that is counted, as in the 2s bands of N, O and F, is left out, so its count can be short.", "Energies are from the valence-band top, and states are counted down to −12 eV, or −17 for Ba 5p and Bi 6s. A shell may have gaps between its marks, so its centre is a mean and needn't be a level. Weight in a distant band can pull a mark far out, and the centre too.", "The shares of the highest filled and the lowest empty state are means over any states that are degenerate with them. Those within 0.3 eV can differ, since a flatter band nearby can outweigh that state.", "The rest of the states lies in shells that aren't named, such as most elements' outer s, or in no orbital, as between the atoms. Most metals' empty p shells aren't projected on, so their neighbours' counts and shares take in part of that weight.", "The empty d shell of Ba is projected on for the shares, and not for the counts.", "The d shell of Ba is wide enough to take in part of the neighbours' states, so its weight in the filled states can be too high.", "These states are calculated without spin–orbit coupling, which would split Ba 5p and Bi 6p.", "The remaining notes are on the crystal's structure and ground state.", "The gap in r²SCAN is typically 20 to 30% too narrow, by our tests."], "values": {"filled_shells": {"Ba 5p": {"electrons_per_atom": 5.9, "centre_eV": -11.51, "lower_mark_eV": -12.0, "upper_mark_eV": -10.5}, "Bi 6s": {"electrons_per_atom": 1.0, "centre_eV": -9.05, "lower_mark_eV": -10.5, "upper_mark_eV": -8.7}, "Bi 6p": {"electrons_per_atom": 1.1, "centre_eV": -4.35, "lower_mark_eV": -5.7, "upper_mark_eV": -3.6}, "O 2p": {"electrons_per_atom": 5.1, "centre_eV": -2.49, "lower_mark_eV": -5.1, "upper_mark_eV": -1.1}}, "shares_within_0.3_eV_of_the_valence_band_top_percent": {"O 2p": 92, "Ba 5d": 5, "the rest": 3}, "shares_within_0.3_eV_of_the_conduction_band_bottom_percent": {"O 2p": 53, "Bi 6s": 23, "Ba 5d": 5, "the rest": 19}, "shares_of_the_highest_filled_state_percent": {"O 2p": 96, "Ba 5d": 2, "the rest": 2}, "shares_of_the_lowest_empty_state_percent": {"O 2p": 48, "Bi 6s": 20, "Ba 5d": 2, "the rest": 30}}, "structure": {"cell": {"a": 6.207, "b": 10.704, "c": 18.753, "beta": 93.01}, "sites": [["Ba", "2a", 0, 0, 0], ["Ba", "2b", 0, 0.3179, 0.5], ["Ba", "4c", 0.002, 0.6572, 0.617], ["Ba", "4c", 0.0019, 0.6565, 0.1172], ["Ba", "4c", 0.0081, 0.3168, 0.727], ["Ba", "4c", 0.0135, 0.9897, 0.2267], ["Bi", "4c", 0.0183, 0.3265, 0.9196], ["Bi", "4c", 0.0157, 0.9897, 0.4196], ["O", "2a", 0, 0.478, 0], ["O", "2b", 0, 0.8367, 0.5], ["O", "4c", 0.039, 0.1608, 0.3733], ["O", "4c", 0.0454, 0.1582, 0.8701], ["O", "4c", 0.0886, 0.7074, 0.2512], ["O", "4c", 0.1194, 0.6368, 0.7516], ["O", "4c", 0.1925, 0.4107, 0.1524], ["O", "4c", 0.206, 0.9146, 0.652], ["O", "4c", 0.2189, 0.4135, 0.6236], ["O", "4c", 0.2127, 0.9045, 0.1204], ["O", "4c", 0.2255, 0.0591, 0.5104], ["O", "4c", 0.2237, 0.2547, 0.0118]], "relaxed_in": "r²SCAN", "starting_structure": "a guess, made by putting other elements into another crystal's structure, and relaxing or resizing it with learned potentials"}, "ground_state": {"method": "r²SCAN", "program": "our DFT code", "energy_above_hull_meV_per_atom": 5, "magnetic_order": "none"}, "notes_on_the_results": {"notes": ["The highest energy at which Ba 5p holds most of the states is −10.97 eV, and the next band begins 1.60 eV above that."]}, "run_times": {"this_property": ["Our DFT code, r²SCAN single point with density of states, 2 runs (36 atoms, 75 k-points, 363-point k-mesh for the density of states): 3.5 to 3.9 min each on 16 vCPUs (AMD EPYC).", "Of these, the runs added for the analysis of the shells (methods run: r²SCAN) used 62 vCPU-minutes.", "Of these, the runs added for the analysis of the band edges (methods run: r²SCAN) used 57 vCPU-minutes.", "A calculation may also rest on runs that weren't added for it."]}}